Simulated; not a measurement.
{"material": "F-43m CdS(110) on P-4m2 AlInAs₂(100) [zincblende (110)]", "family": "junctions of semiconductors and insulators", "design": {"substrate": "AlInAs2", "film": "CdS F-43m", "fit": 1}, "method": "One abrupt interface between two stoichiometric slabs in vacuum, at 0 K, with the film strained to the substrate. Indices are on the axes of each space group's standard setting. Each crystal was relaxed beforehand in r²SCAN+rVV10 in VASP. The learned potential PET-MAD ranked its faces and endings, and with D3 chose the arrangement, and but for magnetic metals and some other magnets set the film's thinning and inner displacements and each slab's far face, which DFT holds as they are. r²SCAN+rVV10 in our DFT code (PAW, 480 eV, dipole correction) relaxed up to 6 Å on each side of the interface, and the same atoms of each slab alone, for up to three pairs of endings. The values are those of the pair with the highest work of separation less the cost of its two cuts, which is the potential's less what the bare slabs gain in DFT. Band edges are those of the unstrained bulk crystals in HSE06, plus any spin–orbit shift from r²SCAN in VASP, lined up by the atoms' potentials in each slab's middle, and followed to the interface along any field there.", "check_against_measurements": {"summary": "The valence offsets were compared with published measurements on 103 pairs, whatever face was measured, and the conduction offsets on 40, many of them derived from measured gaps. They were 0.91 and 0.93 eV off (root mean square). Half of the valence offsets were within 0.38 eV, but 19 missed by over 1 eV, and the worst by 3.9 eV. Sorted afterwards, those with a face that is said to be made neutral by a partly filled plane, or with a warning of a field, did no better than predicting no change, and those with a gap of over 6 eV were about 1.2 eV off. The work and the dipole are unchecked. About a fifth of the library was added after this comparison: most of its magnets, ordered alloys and semimetals, every crystal of over 24 atoms, and those with Pr, Nd or a noble gas.", "properties": {"valence offset": {"bar": "missed, with a mean error in a change of 0.92 eV, against a bar of 0.35 and 1.76 for predicting no change", "least_change_taken_as_resolved": "0.95 eV"}, "conduction offset": {"bar": "missed, with a mean error in a change of 0.70 eV, against a bar of 0.35 and 1.42 for predicting no change", "least_change_taken_as_resolved": "0.95 eV"}}}, "known_limit": "Our DFT code often warns that a k-mesh, which is shifted off Γ, lacks the crystal's symmetry. For 107 bulk crystals with that warning, the HSE06 gaps were within 0.1 eV of VASP's. Its effect on the slabs is untested.", "warnings": ["Under this face, AlInAs₂'s ordered cell has planes with unlike shares of In and Al, where a random alloy's are alike. So its bare levels and the values belong to this ordering and ending, and needn't be the alloy's.", "AlInAs₂ is a small ordered cell, which stands for a crystal whose mixed atoms are usually disordered. Its gap and band edges may differ from a random one's by a few tenths of an eV.", "Nothing tests how far the two crystals would react in time, or whether this interface could be grown. Other faces, endings or oxygen contents can give very different values."], "substrate": {"formula": "AlInAs2", "space_group": "P-4m2", "lattice_lengths_A": [4.14, 4.14, 5.898], "face": "(100)", "cells_in_the_ending": 1, "outer_planes_before_relaxing": "AlAs, InAs at 2.1 Å", "on_the_relaxed_bare_face": "each element's outermost atom lies at a depth of 0.0 Å for As, 0.8 Å for Al and 2.2 Å for In", "hse06_gap_eV": 1.4, "r2scan_rvv10_gap_without_spin_orbit_coupling_eV": 1.22, "spin_orbit_coupling_included": true, "bare_ionisation_energy_eV": 5.45, "bare_electron_affinity_eV": 4.05}, "film": {"formula": "CdS", "space_group": "F-43m", "lattice_lengths_A": [5.862, 5.862, 5.862], "face": "(110)", "cells_in_the_ending": 1, "outer_planes_before_relaxing": "CdS, CdS at 2.1 Å", "on_the_relaxed_bare_face": "each element's outermost atom lies at a depth of 0.0 Å for S and 0.6 Å for Cd", "note": "The lattice lengths are the unstrained crystal's, and the bare levels the strained film's.", "hse06_gap_eV": 2.11, "r2scan_rvv10_gap_without_spin_orbit_coupling_eV": 1.5, "spin_orbit_coupling_included": true, "bare_ionisation_energy_eV": 6.69, "bare_electron_affinity_eV": 4.58}, "fit": "1 cell of CdS(110) on 1 of AlInAs₂(100), with [1-10] along [010], in 24.4 Å² and 46 atoms; the film is strained by +0.6% and −0.1% in the plane and −0.3% along its normal", "values": {"valence_offset_eV": -1.37, "conduction_offset_eV": -0.65, "work_of_separation_J_per_m2": 1.56, "shortest_distance_across_A": 2.31, "interface_dipole_eV": -0.12, "alignment": "staggered (type II), with the lower conduction edge in CdS and the higher valence edge in AlInAs₂"}, "standard_errors": {}, "definitions": {"valence_offset_eV": "The film's valence edge less the substrate's.", "conduction_offset_eV": "The film's conduction edge less the substrate's.", "work_of_separation_J_per_m2": "The energy to part the interface into two relaxed slabs, with the film still strained.", "shortest_distance_across_A": "The shortest distance between an atom of the substrate and one of the film.", "interface_dipole_eV": "How far joining raises the film's levels against the substrate's, from where a common vacuum level puts them."}, "search": ["the learned potential PET-MAD, with D3's dispersion, relaxed 32 placings of 2 pairs of endings, and has a work of separation of 1.56 J/m² for this one", "AlInAs₂ ends, before relaxing and in one cell of its face, in AlAs, InAs at 2.1 Å", "CdS ends, before relaxing and in one cell of its face, in CdS, CdS at 2.1 Å", "AlInAs₂'s indices are on its ordered cell's axes, and its (100) is the (110) face of its parent zincblende"], "other_endings": ["in the same DFT with AlInAs₂ ending in InAs, AlAs at 2.1 Å, which ranks 0.27 J/m² behind: valence offset −1.14 eV, conduction offset −0.43 eV, dipole +0.22 eV and work of separation 1.30 J/m², with a bare ionisation energy of 5.34 eV for AlInAs₂ and S–In nearest across (its joined cell's furthest atom, of Cd, moved 0.10 Å)"], "bonding": "shortest distance across 2.31 Å (S–Al, the film's atom first); contacts within 1.17 times their covalent radii and 0.7 Å of both atoms' shortest: S–Al 4.1 per nm² at 2.31 Å, Cd–As 4.1 per nm² at 2.58 Å", "structure": {"cell_A": [[4.14, 0.0, 0.0], [0.0, 5.898, 0.0], [0.0, 0.0, 60.48]], "symbols": "In As Al As In As Al As In As Al As In As Al As In As Al As In As Al As Cd S Cd S Cd S Cd S Cd S Cd S Cd S Cd S Cd S Cd S Cd S", "substrate_atoms": 24, "positions_from_the_learned_potential_A": [[4.14, 5.46, 8.07], [2.07, 4.08, 7.42], [2.07, 2.95, 9.6], [0.0, 1.6, 9.66], [0.0, 5.88, 11.76], [2.07, 4.27, 11.72], [2.07, 2.95, 13.8], [0.0, 1.6, 13.8], [0.0, 0.0, 15.87], [2.07, 4.3, 15.87], [2.07, 2.95, 17.94], [0.0, 1.6, 17.94], [0.0, 0.0, 20.01], [2.07, 4.3, 20.01], [2.07, 2.95, 22.08], [0.0, 1.6, 22.08], [0.0, 0.0, 24.15], [2.07, 4.3, 24.15], [2.06, 2.95, 26.22], [4.13, 1.6, 26.21], [4.13, 0.0, 28.29], [2.06, 4.3, 28.28], [2.06, 2.9, 30.32], [4.13, 1.58, 30.36], [4.1, 5.17, 52.42], [2.03, 4.02, 53.06], [2.03, 2.63, 50.98], [4.1, 1.17, 50.81], [4.1, 5.56, 48.75], [2.02, 4.09, 48.84], [2.02, 2.66, 46.74], [4.09, 1.19, 46.74], [4.09, 5.61, 44.68], [2.02, 4.14, 44.68], [2.02, 2.66, 42.61], [4.09, 1.19, 42.61], [4.09, 5.61, 40.55], [2.02, 4.14, 40.55], [2.02, 2.66, 38.48], [4.09, 1.19, 38.48], [4.1, 5.58, 36.46], [2.03, 4.12, 36.39], [2.04, 2.63, 34.35], [4.11, 1.17, 34.41], [4.12, 5.72, 32.25], [2.05, 4.16, 32.25]], "relaxed_positions_A": [[4.14, 5.46, 8.07], [2.07, 4.08, 7.42], [2.07, 2.95, 9.6], [0.0, 1.6, 9.66], [0.0, 5.88, 11.76], [2.07, 4.27, 11.72], [2.07, 2.95, 13.8], [0.0, 1.6, 13.8], [0.0, 0.0, 15.87], [2.07, 4.3, 15.87], [2.07, 2.95, 17.94], [0.0, 1.6, 17.94], [0.0, 0.0, 20.01], [2.07, 4.3, 20.01], [2.07, 2.95, 22.08], [0.0, 1.6, 22.08], [0.0, 0.0, 24.15], [2.07, 4.3, 24.15], [2.06, 2.95, 26.22], [4.13, 1.6, 26.22], [4.13, 0.01, 28.29], [2.06, 4.3, 28.29], [2.06, 2.9, 30.33], [4.13, 1.58, 30.38], [4.11, 5.16, 52.43], [2.04, 4.01, 53.08], [2.04, 2.62, 50.99], [4.1, 1.16, 50.82], [4.1, 5.55, 48.76], [2.03, 4.08, 48.85], [2.03, 2.65, 46.76], [4.1, 1.18, 46.76], [4.1, 5.6, 44.69], [2.03, 4.13, 44.69], [2.03, 2.65, 42.63], [4.1, 1.18, 42.63], [4.1, 5.6, 40.56], [2.03, 4.13, 40.56], [2.03, 2.65, 38.49], [4.1, 1.18, 38.49], [4.11, 5.57, 36.46], [2.04, 4.11, 36.41], [2.04, 2.63, 34.34], [4.11, 1.17, 34.42], [4.12, 5.71, 32.26], [2.05, 4.16, 32.27]], "largest_force_eV_per_A": 0.027}, "run_times": ["structure search with the learned potential PET-MAD and D3 (46 atoms): 101 s on 16 vCPUs (Intel Xeon).", "r²SCAN+rVV10 potentials and edges of a bulk crystal in our DFT code, 2 runs (2 to 4 atoms): 4 to 13 s each on 16 vCPUs (AMD EPYC, Intel Xeon).", "HSE06 band edges of a bulk crystal in our DFT code, 2 runs (2 to 4 atoms): 7 s each on 16 vCPUs (AMD EPYC, Intel Xeon).", "r²SCAN+rVV10 relaxation of a slab in our DFT code, 5 runs (22 to 46 atoms): 27 to 98 s each on 16 vCPUs (AMD EPYC).", "r²SCAN+rVV10 single point of a slab in our DFT code, 5 runs (22 to 46 atoms): 15 to 58 s each on 16 vCPUs (AMD EPYC)."]}